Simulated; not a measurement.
{"formula": "RaSr2F6", "space_group": "I4/mmm", "property": "Bader charges", "method": {"name": "r²SCAN, with Bader's analysis of the density", "program": "our DFT code", "known_error": "In our tests on over 100 crystals, our DFT code's and VASP's mean charges of an element differed by 0.01 e in the median, and by about 0.3 e at most, in perchlorates, where our DFT code's match a calculation with all the electrons."}, "notes": ["A Bader charge is not an oxidation state: in a salt it's usually smaller, and in an alloy it also counts how the atoms share the space.", "Our own script averages the atoms' charges, and gives any maximum of the density on a bond between two like atoms of a non-metal or metalloid to those atoms.", "The values leave out spin–orbit coupling.", "The remaining notes are on the crystal's structure and ground state.", "Nearly all the compounds of Ra from which the hull is built are copies of like elements' compounds, so a missing competing phase is likelier than usual.", "The gap of a halide in r²SCAN is typically 25 to 35% too narrow, by our tests.", "With spin–orbit coupling a gap in r²SCAN is usually too narrow, so it needn't be nearer the real one than the gap without."], "values": {"mean_charges_e": {"Ra": 1.74, "Sr": 1.73, "F": -0.87}, "mean_basin_volumes_Å3": {"Ra": 27.2, "Sr": 16.9, "F": 16.2}}, "structure": {"cell": {"a": 4.207, "c": 18.224}, "sites": [["Ra", "2a", 0, 0, 0], ["Sr", "4e", 0, 0, 0.3277], ["F", "4d", 0, 0.5, 0.25], ["F", "8g", 0, 0.5, 0.0938]], "relaxed_in": "r²SCAN", "starting_structure": "a guess, made by putting other elements into another crystal's structure, with its cell estimated from like compounds, by learned potentials and a fit to DFT's volumes"}, "ground_state": {"method": "r²SCAN", "program": "our DFT code", "energy_above_hull_meV_per_atom": 28, "magnetic_order": "none"}, "notes_on_the_results": {"notes": ["The basins leave out 2% of the cell, where the density is under 0.001 electrons per bohr³."]}, "run_times": {"this_property": ["Our DFT code, r²SCAN single point with Bader charges (9 atoms, 243 k-points): 17 s on 4 vCPUs (Intel Xeon)."]}}